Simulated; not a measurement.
{"formula": "TlH2AsO4", "space_group": "Fdd2", "property": "band gap", "method": {"name": "HSE06, without phonons or spin–orbit coupling, but for the values that name the coupling", "program": "dft", "known_error": "In our tests on 56 compounds of Tl, Pb or Bi, HSE06 without spin–orbit coupling missed the measured gap by 0.5 eV on average, and was usually too wide."}, "notes": ["HSE06's band edges were sought on its k-mesh, at points where the ground state's bands lie at or near their edges, and where its own levels pointed to a narrower gap. So a place that symmetry doesn't fix is usually taken from those bands, and is only rough.", "The change that spin–orbit coupling makes to the gap is from HSE06 made self-consistent with it.", "In our tests on 16 gaps under 4 eV, HSE06 with the coupling was 0.2 eV narrower than measured on average, and it can be 1 eV narrower in an ionic crystal.", "Coordinates of k are in the reciprocal axes of the conventional cell."], "values": {"band_gap_eV": 5.42, "gap_type": "indirect", "valence_top_at": "near k = (0.88, 0, 0)", "conduction_bottom_at": "near k = (0.63, 0.05, 0.54)", "least_direct_gap_eV": 5.51, "least_direct_gap_at": "near k = (0.18, 0.69, 0.56)", "band_gap_with_spin_orbit_eV": 5.25, "least_direct_gap_with_spin_orbit_eV": 5.33}, "structure": {"cell": {"a": 10.875, "b": 11.177, "c": 7.481}, "sites": [["Tl", "8a", 0, 0, 0], ["H", "16b", 0.0644, 0.2176, 0.6454], ["As", "8a", 0, 0, 0.5325], ["O", "16b", 0.0349, 0.3786, 0.1513], ["O", "16b", 0.1216, 0.0349, 0.3924]], "relaxed_in": "r²SCAN", "starting_structure": "a guess, made by putting other elements into another crystal's structure, and relaxing or resizing it with learned potentials"}, "ground_state": {"method": "r²SCAN", "program": "dft", "energy_above_hull_meV_per_atom": 0, "band_gap_eV": 4.6, "band_gap_with_spin_orbit_eV": 4.44, "magnetic_order": "none"}, "run_times": {"this_property": ["HSE06 single point with band energies, 2 runs (16 atoms, 3×3×3 k-mesh): 9 s (bands at 4 k-points) and 37 s (bands at 7 k-points) on 16 vCPUs.", "HSE06+SOC single point with band energies (16 atoms, 3×3×3 k-mesh, bands at 4 k-points): 3.4 min on 16 vCPUs (Intel Xeon).", "Together these used 66 vCPU-minutes."]}}